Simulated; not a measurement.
{"series": "Ordered monolayers: R = butyl; bare monoclinic WO₃(001); 1.84 molecules per nm²", "what_changes": "the head", "about": "These values are gathered from the members' own records, and the series may have further members that aren't given here. A pair of members is compared in the methods that have both. The methods disagree on it if two put it in opposite orders, each by more than any stated margin, and it's otherwise too close to tell if one is within that margin. Signs are counted likewise. A percentage is null where the mean size is within the margin. Agreement between methods doesn't show that they're right.", "quantities": [{"quantity": "the energy of the equation, per molecule, in eV", "methods_and_checks": ["Plane-wave PAW DFT in VASP 6.6.1, at 0 K with no vibrations. rev-vdW-DF2 relaxed the structures, and r²SCAN+rVV10, optB88-vdW and BEEF-vdW are single points on those. These calculations missed our marks against measured monolayers, as their changes of work function are off by 69 to 87%, mostly too negative, and their energies are unchecked. A second, harder search of 55 random layers found a packing over 0.1 eV lower for 3 of them, by up to 0.3 eV (16%). It moved their changes of work function, which depend strongly on the packing, by about 0.14 eV (12%) on average, and by up to 1.6 eV."], "members": [{"member": "R–COOH → RCOO* + H*", "note": "Protons moved as it relaxed. In each cell the molecules have given none to the face, where by the equation they give 1. The values are of the relaxed structure.", "rev-vdW-DF2": -1.56, "r²SCAN+rVV10": -1.67, "optB88-vdW": -1.8, "BEEF-vdW": -1.12}, {"member": "R–NH₂ → RNH₂*", "rev-vdW-DF2": -1.79, "r²SCAN+rVV10": -1.92, "optB88-vdW": -1.98, "BEEF-vdW": -1.29}, {"member": "R–OH → RO* + H*", "note": "Protons moved as it relaxed. In each cell the molecules have given none to the face, where by the equation they give 1. The values are of the relaxed structure.", "rev-vdW-DF2": -1.45, "r²SCAN+rVV10": -1.56, "optB88-vdW": -1.63, "BEEF-vdW": -1.03}, {"member": "R–PO(OH)₂ → RPO₃H* + H*", "note": "Protons moved as it relaxed. In each cell the molecules have given none to the face, where by the equation they give 1. The values are of the relaxed structure.", "rev-vdW-DF2": -2.36, "r²SCAN+rVV10": -2.53, "optB88-vdW": -2.64, "BEEF-vdW": -1.7}, {"member": "R–SH → RS* + H*", "note": "Protons moved as it relaxed. In each cell the molecules have given none to the face, where by the equation they give 1. The values are of the relaxed structure.", "rev-vdW-DF2": -1.15, "r²SCAN+rVV10": -1.25, "optB88-vdW": -1.37, "BEEF-vdW": -0.75}, {"member": "R–SO₃H → RSO₃* + H*", "note": "Protons moved as it relaxed. In each cell the molecules have given none to the face, where by the equation they give 1. The values are of the relaxed structure.", "rev-vdW-DF2": -1.65, "r²SCAN+rVV10": -1.81, "optB88-vdW": -1.93, "BEEF-vdW": -1.1}], "agreement": {"margin": 0.1, "all methods": {"on_each_member's_sign": {"agree": 6, "disagree": 0}, "on_each_pair's_order": {"agree": 11, "disagree": 0, "too_close_to_tell": 4}}, "r²SCAN+rVV10 against rev-vdW-DF2": {"on_each_member's_sign": {"agree": 6, "disagree": 0}, "on_each_pair's_order": {"agree": 14, "disagree": 0, "too_close_to_tell": 1}, "mean_difference": -0.13, "mean_absolute_difference_as_percent_of_the_mean_size": 7.8, "mean_absolute_difference_in_changes_between_members_as_percent_of_their_mean_size": 7.3}, "optB88-vdW against rev-vdW-DF2": {"on_each_member's_sign": {"agree": 6, "disagree": 0}, "on_each_pair's_order": {"agree": 13, "disagree": 0, "too_close_to_tell": 2}, "mean_difference": -0.232, "mean_absolute_difference_as_percent_of_the_mean_size": 14.0, "mean_absolute_difference_in_changes_between_members_as_percent_of_their_mean_size": 11.0}, "BEEF-vdW against rev-vdW-DF2": {"on_each_member's_sign": {"agree": 6, "disagree": 0}, "on_each_pair's_order": {"agree": 12, "disagree": 0, "too_close_to_tell": 3}, "mean_difference": 0.495, "mean_absolute_difference_as_percent_of_the_mean_size": 29.8, "mean_absolute_difference_in_changes_between_members_as_percent_of_their_mean_size": 24.4}}}, {"quantity": "the change of work function, in eV", "methods_and_checks": ["Plane-wave PAW DFT in VASP 6.6.1, at 0 K with no vibrations. rev-vdW-DF2 relaxed the structures, and r²SCAN+rVV10, optB88-vdW and BEEF-vdW are single points on those. These calculations missed our marks against measured monolayers, as their changes of work function are off by 69 to 87%, mostly too negative, and their energies are unchecked. A second, harder search of 55 random layers found a packing over 0.1 eV lower for 3 of them, by up to 0.3 eV (16%). It moved their changes of work function, which depend strongly on the packing, by about 0.14 eV (12%) on average, and by up to 1.6 eV."], "members": [{"member": "R–COOH → RCOO* + H*", "note": "Protons moved as it relaxed. In each cell the molecules have given none to the face, where by the equation they give 1. The values are of the relaxed structure.", "rev-vdW-DF2": -1.41, "r²SCAN+rVV10": -1.44, "optB88-vdW": -1.42, "BEEF-vdW": -1.4}, {"member": "R–NH₂ → RNH₂*", "rev-vdW-DF2": -1.33, "r²SCAN+rVV10": -1.34, "optB88-vdW": -1.33, "BEEF-vdW": -1.31}, {"member": "R–OH → RO* + H*", "note": "Protons moved as it relaxed. In each cell the molecules have given none to the face, where by the equation they give 1. The values are of the relaxed structure.", "rev-vdW-DF2": -1.28, "r²SCAN+rVV10": -1.28, "optB88-vdW": -1.28, "BEEF-vdW": -1.26}, {"member": "R–PO(OH)₂ → RPO₃H* + H*", "note": "Protons moved as it relaxed. In each cell the molecules have given none to the face, where by the equation they give 1. The values are of the relaxed structure.", "rev-vdW-DF2": -1.19, "r²SCAN+rVV10": -1.2, "optB88-vdW": -1.19, "BEEF-vdW": -1.18}, {"member": "R–SH → RS* + H*", "note": "Protons moved as it relaxed. In each cell the molecules have given none to the face, where by the equation they give 1. The values are of the relaxed structure.", "rev-vdW-DF2": -1.34, "r²SCAN+rVV10": -1.35, "optB88-vdW": -1.34, "BEEF-vdW": -1.32}, {"member": "R–SO₃H → RSO₃* + H*", "note": "Protons moved as it relaxed. In each cell the molecules have given none to the face, where by the equation they give 1. The values are of the relaxed structure.", "rev-vdW-DF2": -0.88, "r²SCAN+rVV10": -0.87, "optB88-vdW": -0.88, "BEEF-vdW": -0.86}], "agreement": {"margin": 0.3, "all methods": {"on_each_member's_sign": {"agree": 6, "disagree": 0}, "on_each_pair's_order": {"agree": 5, "disagree": 0, "too_close_to_tell": 10}}, "r²SCAN+rVV10 against rev-vdW-DF2": {"on_each_member's_sign": {"agree": 6, "disagree": 0}, "on_each_pair's_order": {"agree": 5, "disagree": 0, "too_close_to_tell": 10}, "mean_difference": -0.00833, "mean_absolute_difference_as_percent_of_the_mean_size": 0.9, "mean_absolute_difference_in_changes_between_members_as_percent_of_their_mean_size": null}, "optB88-vdW against rev-vdW-DF2": {"on_each_member's_sign": {"agree": 6, "disagree": 0}, "on_each_pair's_order": {"agree": 5, "disagree": 0, "too_close_to_tell": 10}, "mean_difference": -0.00167, "mean_absolute_difference_as_percent_of_the_mean_size": 0.1, "mean_absolute_difference_in_changes_between_members_as_percent_of_their_mean_size": null}, "BEEF-vdW against rev-vdW-DF2": {"on_each_member's_sign": {"agree": 6, "disagree": 0}, "on_each_pair's_order": {"agree": 5, "disagree": 0, "too_close_to_tell": 10}, "mean_difference": 0.0167, "mean_absolute_difference_as_percent_of_the_mean_size": 1.3, "mean_absolute_difference_in_changes_between_members_as_percent_of_their_mean_size": null}}}]}